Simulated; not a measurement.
{"material": "Pm-3m YbHg(111) on P-3m1 BaMg₂As₂(0001)", "family": "metals on semiconductors and insulators", "design": {"substrate": "BaMg2As2", "film": "YbHg", "fit": 1}, "method": "One abrupt interface between two stoichiometric slabs in vacuum, at 0 K, with the film strained to the substrate. Indices are on the axes of each space group's standard setting. Each crystal was relaxed beforehand in r²SCAN+rVV10 in VASP. The learned potential PET-MAD ranked its faces and endings, and with D3 chose the arrangement, and but for magnetic metals and some other magnets set the film's thinning and inner displacements and each slab's far face, which DFT holds as they are. r²SCAN+rVV10 in our DFT code (PAW, 480 eV, dipole correction) relaxed up to 6 Å on each side of the interface, and the same atoms of each slab alone, for up to three pairs of endings. The values are those of the pair with the highest work of separation less the cost of its two cuts, which is the potential's less what the bare slabs gain in DFT. Band edges are those of the unstrained bulk crystals in HSE06, plus any spin–orbit shift from r²SCAN in VASP, lined up by the atoms' potentials in each slab's middle, and followed to the interface along any field there.", "check_against_measurements": {"summary": "The barriers were compared with published measurements on 249 pairs, whatever face was measured and with a pair's two barriers related by its measured gap, and were 0.45 eV off for electrons and 0.53 for holes (root mean square), with the largest misses on wide gaps. Their differences between two substrates under one metal beat predicting none, though for electrons only narrowly without the gaps of over 5 eV, but those between two metals on one substrate didn't: they were 0.44 eV off against 0.38, though 70% of those measured at 0.2 eV or more had the right sign. The works were compared with those of 62 pairs, mostly from liquid drops on ceramics or glass and then raised by 28% (the median by which the solid metals' calculated surface energies exceed their liquids' measured surface tensions), and were 0.76 J/m² too high on average, most of all on nitrides, SiC and diamond, and their differences were worse than predicting none (1.04 against 0.54 J/m²). The dipole is unchecked. Where two metals' barriers were calculated to differ by 0.65 eV or more, the measured difference was typically a third of that, so a ranking of metals is the calculation's, and may not hold in real contacts. The 25 electron barriers that were calculated at 0.6 eV or less, with 1.5 eV or more for holes, were 0.5 eV too low on average. About a fifth of the library was added after this comparison: most of its magnets, ordered alloys and semimetals, every crystal of over 24 atoms, and those with Pr, Nd or a noble gas. Eleven electron barriers with those metals, seven of them Cr's, were then 0.77 eV off, or 0.43 without Cr on BN, which was 2.2 eV too low. Three more were stopped unfinished.", "properties": {"electron barrier": {"bar": "missed, with an error in a change of substrate of 0.63 eV, against a bar of 0.40 and 1.31 for predicting no change", "least_change_taken_as_resolved": "0.65 eV"}, "hole barrier": {"bar": "missed, with an error in a change of substrate of 0.80 eV, against a bar of 0.40 and 1.71 for predicting no change", "least_change_taken_as_resolved": "0.8 eV"}}, "failed": {"a barrier's change between two metals on one substrate": "an error of 0.44 eV, against a bar of 0.40 and 0.38 for predicting no change", "work of separation": "an error in a change of 1.04 J/m², against a bar of 0.45 and 0.54 for predicting no change"}}, "warnings": ["Nothing tests how far the two crystals would react in time, or whether this interface could be grown. Other faces, endings or oxygen contents can give very different values."], "caution": "Some of these results are doubtful; see the notes after them.", "substrate": {"formula": "BaMg2As2", "space_group": "P-3m1", "lattice_lengths_A": [4.468, 4.468, 7.729], "face": "(0001)", "cells_in_the_ending": 1, "outer_planes_before_relaxing": "Mg, As at 0.8 Å, Ba at 2.9 Å", "on_the_relaxed_bare_face": "each element's outermost atom lies at a depth of 0.0 Å for Mg, 0.6 Å for As and 2.8 Å for Ba", "hse06_gap_eV": 1.57, "r2scan_rvv10_gap_without_spin_orbit_coupling_eV": 1.4, "spin_orbit_coupling_included": true, "bare_ionisation_energy_eV": 4.26, "bare_electron_affinity_eV": 2.69}, "film": {"formula": "YbHg", "space_group": "Pm-3m", "lattice_lengths_A": [3.637, 3.637, 3.637], "face": "(111)", "cells_in_the_ending": 1, "outer_planes_before_relaxing": "Yb, Hg at 1.0 Å, Yb at 2.1 Å", "on_the_relaxed_bare_face": "each element's outermost atom lies at a depth of 0.0 Å for Yb and 1.0 Å for Hg", "note": "The lattice lengths are the unstrained crystal's, and the bare levels the strained film's.", "bare_work_function_eV": 2.71}, "fit": "3 cells of YbHg(111) on 4 of BaMg₂As₂(0001), with [11-2] along [11-20], in 69.2 Å² and 96 atoms; the film is strained by +0.3% and +0.3% in the plane and +0.0% along its normal", "values": {"electron_barrier_eV": 0.37, "hole_barrier_eV": 1.2, "work_of_separation_J_per_m2": 1.08, "shortest_distance_across_A": 2.79, "interface_dipole_eV": -0.35}, "standard_errors": {}, "definitions": {"electron_barrier_eV": "The substrate's conduction edge less the Fermi level.", "hole_barrier_eV": "The Fermi level less the substrate's valence edge.", "work_of_separation_J_per_m2": "The energy to part the interface into two relaxed slabs, with the film still strained.", "shortest_distance_across_A": "The shortest distance between an atom of the substrate and one of the film.", "interface_dipole_eV": "How far joining raises the film's levels against the substrate's, from where a common vacuum level puts them."}, "search": ["the learned potential PET-MAD, with D3's dispersion, relaxed 32 placings of 2 pairs of endings, and has a work of separation of 1.04 J/m² for this one", "BaMg₂As₂ ends, before relaxing and in one cell of its face, in Mg, As at 0.8 Å, Ba at 2.9 Å", "YbHg ends, before relaxing and in one cell of its face, in Yb, Hg at 1.0 Å, Yb at 2.1 Å", "the potential has no spin, and was given Ca in place of Yb"], "other_endings": ["in the same DFT with YbHg ending in Hg, Yb at 1.0 Å, Hg at 2.1 Å, which ranks 0.10 J/m² behind: electron barrier 0.40 eV, hole barrier 1.18 eV, dipole +0.52 eV and work of separation 0.99 J/m², with a bare work function of 3.60 eV for YbHg and Hg–Mg nearest across (its joined cell's furthest atom, of Yb, moved 0.50 Å)"], "bonding": "shortest distance across 2.79 Å (Hg–Mg, the film's atom first); contacts within 1.17 times their covalent radii and 0.7 Å of both atoms' shortest: Hg–Mg 4.3 per nm² at 2.79–3.08 Å, Yb–As 8.7 per nm² at 2.85–3.51 Å, Yb–Mg 11.6 per nm² at 3.08–3.31 Å", "structure": {"cell_A": [[8.936, 0.0, 0.0], [-4.468, 7.739, 0.0], [0.0, 0.0, 48.0]], "symbols": "Mg As Ba As Mg Mg As Ba As Mg Mg As Ba As Mg Mg As Ba As Mg Mg As Ba As Mg Mg As Ba As Mg Mg As Ba As Mg Mg As Ba As Mg Mg As Ba As Mg Mg As Ba As Mg Mg As Ba As Mg Mg As Ba As Mg Hg Yb Hg Yb Hg Yb Hg Yb Hg Yb Hg Yb Hg Yb Hg Yb Hg Yb Hg Yb Hg Yb Hg Yb Hg Yb Hg Yb Hg Yb Hg Yb Hg Yb Hg Yb", "substrate_atoms": 60, "positions_from_the_learned_potential_A": [[2.23, 1.29, 6.63], [-0.0, 2.58, 7.21], [0.0, 0.0, 9.41], [2.23, 1.29, 11.51], [0.0, 2.58, 12.31], [2.23, 1.29, 14.21], [0.0, 2.58, 15.01], [0.0, 0.0, 17.12], [2.23, 1.29, 19.24], [0.0, 2.58, 20.04], [2.23, 1.29, 21.94], [0.0, 2.58, 22.73], [0.04, 0.01, 24.83], [2.23, 1.36, 27.29], [-0.18, 2.6, 27.84], [-0.0, 5.16, 6.63], [-2.24, 6.45, 7.21], [-2.23, 3.87, 9.41], [0.0, 5.16, 11.51], [-2.23, 6.45, 12.31], [0.0, 5.16, 14.21], [-2.23, 6.45, 15.01], [-2.23, 3.87, 17.12], [0.0, 5.16, 19.24], [-2.23, 6.45, 20.04], [0.0, 5.16, 21.94], [-2.23, 6.45, 22.73], [-2.21, 3.9, 24.81], [0.15, 5.23, 27.21], [-0.13, 7.62, 28.27], [6.7, 1.29, 6.63], [4.46, 2.58, 7.21], [4.47, 0.0, 9.41], [6.7, 1.29, 11.51], [4.47, 2.58, 12.31], [6.7, 1.29, 14.21], [4.47, 2.58, 15.01], [4.47, 0.0, 17.12], [6.7, 1.29, 19.24], [4.47, 2.58, 20.04], [6.7, 1.29, 21.94], [4.47, 2.58, 22.73], [-0.02, 7.73, 24.74], [6.62, 1.26, 26.95], [4.57, 2.76, 27.8], [4.46, 5.16, 6.63], [2.23, 6.45, 7.21], [2.24, 3.87, 9.41], [4.47, 5.16, 11.51], [2.23, 6.45, 12.31], [4.47, 5.16, 14.21], [2.23, 6.45, 15.01], [2.23, 3.87, 17.12], [4.47, 5.16, 19.24], [2.23, 6.45, 20.04], [4.47, 5.16, 21.94], [2.23, 6.45, 22.73], [2.2, 3.85, 24.85], [4.45, 5.1, 26.76], [2.58, 6.51, 27.79], [5.12, 3.9, 41.37], [3.64, 6.48, 40.43], [6.61, 1.32, 39.32], [5.12, 3.89, 38.19], [3.63, 6.48, 37.19], [6.61, 1.32, 36.02], [5.12, 3.89, 34.97], [3.72, 6.45, 33.86], [6.64, 1.27, 32.96], [5.08, 3.82, 31.74], [3.61, 6.42, 30.66], [-2.77, 6.15, 28.75], [0.66, 6.47, 41.37], [3.64, 1.32, 40.43], [2.14, 3.9, 39.32], [0.65, 6.47, 38.19], [3.63, 1.32, 37.19], [2.14, 3.89, 36.02], [0.65, 6.47, 34.97], [3.57, 1.25, 33.82], [2.13, 3.93, 32.74], [0.66, 6.48, 31.67], [3.67, 1.31, 30.58], [6.68, 1.32, 29.91], [0.66, 1.32, 41.37], [-0.83, 3.9, 40.43], [-2.32, 6.48, 39.32], [0.65, 1.32, 38.19], [-0.84, 3.9, 37.19], [-2.33, 6.47, 36.02], [0.65, 1.32, 34.97], [-0.86, 3.97, 33.82], [-2.36, 6.44, 32.12], [0.67, 1.35, 31.69], [-0.85, 3.91, 30.55], [2.12, 3.88, 29.42]], "relaxed_positions_A": [[2.23, 1.29, 6.63], [-0.0, 2.58, 7.21], [0.0, 0.0, 9.41], [2.23, 1.29, 11.51], [0.0, 2.58, 12.31], [2.23, 1.29, 14.21], [0.0, 2.58, 15.01], [0.0, 0.0, 17.12], [2.23, 1.29, 19.24], [0.0, 2.58, 20.04], [2.23, 1.29, 21.94], [0.0, 2.58, 22.73], [0.05, 0.01, 24.85], [2.25, 1.32, 27.28], [-0.14, 2.54, 27.87], [-0.0, 5.16, 6.63], [-2.24, 6.45, 7.21], [-2.23, 3.87, 9.41], [0.0, 5.16, 11.51], [-2.23, 6.45, 12.31], [0.0, 5.16, 14.21], [-2.23, 6.45, 15.01], [-2.23, 3.87, 17.12], [0.0, 5.16, 19.24], [-2.23, 6.45, 20.04], [0.0, 5.16, 21.94], [-2.23, 6.45, 22.73], [-2.19, 3.9, 24.85], [0.14, 5.19, 27.22], [-0.12, 7.58, 28.31], [6.7, 1.29, 6.63], [4.46, 2.58, 7.21], [4.47, 0.0, 9.41], [6.7, 1.29, 11.51], [4.47, 2.58, 12.31], [6.7, 1.29, 14.21], [4.47, 2.58, 15.01], [4.47, 0.0, 17.12], [6.7, 1.29, 19.24], [4.47, 2.58, 20.04], [6.7, 1.29, 21.94], [4.47, 2.58, 22.73], [-0.02, 7.73, 24.78], [6.61, 1.26, 26.95], [4.57, 2.8, 27.85], [4.46, 5.16, 6.63], [2.23, 6.45, 7.21], [2.24, 3.87, 9.41], [4.47, 5.16, 11.51], [2.23, 6.45, 12.31], [4.47, 5.16, 14.21], [2.23, 6.45, 15.01], [2.23, 3.87, 17.12], [4.47, 5.16, 19.24], [2.23, 6.45, 20.04], [4.47, 5.16, 21.94], [2.23, 6.45, 22.73], [2.22, 3.85, 24.92], [4.5, 5.14, 26.76], [2.6, 6.51, 27.81], [5.07, 3.91, 41.2], [3.59, 6.49, 40.26], [6.56, 1.33, 39.16], [5.07, 3.91, 38.02], [3.58, 6.49, 37.02], [6.56, 1.33, 35.85], [5.07, 3.91, 34.8], [3.64, 6.48, 33.78], [6.59, 1.28, 32.84], [5.04, 3.84, 31.66], [3.56, 6.44, 30.63], [-2.8, 6.13, 28.88], [0.61, 6.49, 41.2], [3.59, 1.33, 40.26], [2.09, 3.91, 39.16], [0.6, 6.49, 38.02], [3.58, 1.33, 37.02], [2.09, 3.91, 35.85], [0.6, 6.49, 34.8], [3.55, 1.3, 33.78], [2.08, 3.94, 32.65], [0.61, 6.49, 31.61], [3.63, 1.34, 30.55], [6.66, 1.33, 29.87], [0.61, 1.33, 41.2], [-0.88, 3.91, 40.26], [-2.37, 6.49, 39.16], [0.6, 1.33, 38.02], [-0.89, 3.91, 37.02], [-2.37, 6.49, 35.85], [0.6, 1.33, 34.8], [-0.9, 3.93, 33.75], [-2.39, 6.44, 32.33], [0.65, 1.33, 31.62], [-0.86, 3.89, 30.54], [2.1, 3.91, 29.48]], "largest_force_eV_per_A": 0.05}, "notes_on_the_results": {"known_limit": "Against measurements of liquid metals on crystals with a gap, this method's works of separation did worse than predicting no change. They are those of ideal, clean faces, and can be many times the measured ones, above all on diamond, SiC and nitrides. ", "warnings": ["The joined cell has rearranged, moving an atom of Mg in BaMg₂As₂ by 2.5 Å, and another search could end elsewhere."]}, "run_times": ["structure search with the learned potential PET-MAD and D3 (96 atoms): 129 s on 16 vCPUs (Intel Xeon).", "r²SCAN+rVV10 potentials and edges of a bulk crystal in our DFT code (5 atoms): 4 s on 16 vCPUs (AMD EPYC).", "HSE06 band edges of a bulk crystal in our DFT code (5 atoms): 6 s on 16 vCPUs (AMD EPYC).", "r²SCAN+rVV10 relaxation of a slab in our DFT code, 4 runs (36 to 96 atoms): 308 to 2,570 s each on 16 vCPUs (AMD EPYC, Intel Xeon).", "r²SCAN+rVV10 single point of a slab in our DFT code, 4 runs (36 to 96 atoms): 321 to 2,468 s each on 16 vCPUs (AMD EPYC, Intel Xeon).", "r²SCAN+rVV10 relaxation of a slab in our DFT code (60 atoms): 46 s on 16 vCPUs (Intel Xeon).", "r²SCAN+rVV10 single point of a slab in our DFT code (60 atoms): 63 s on 16 vCPUs (AMD EPYC)."]}